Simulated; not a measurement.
{"series": "Adsorption of GaEt3 on rutile TiO₂(110)", "what_changes": "how the surface is ended", "about": "These values are gathered from the members' own records, and the series may have further members that aren't given here. A pair of members is compared in the methods that have both. The methods disagree on it if two put it in opposite orders, each by more than any stated margin, and it's otherwise too close to tell if one is within that margin. Signs are counted likewise. A percentage is null where the mean size is within the margin. Agreement between methods doesn't show that they're right.", "quantities": [{"quantity": "adsorption energy, in eV", "methods_and_checks": ["Plane-wave PAW DFT, with one adsorbate in a periodic slab's cell. A learned potential proposed the poses, r²SCAN+rVV10 relaxed the best, and the other functionals took its lowest structure, which they relaxed again on metals and left as it was elsewhere, so another form may be lower in them. Each value is for the lowest structure found in which the adsorbate stays whole, counted from the clean slab and the free adsorbate, and is negative for binding. A member that reacted in every start, or in effect in its lowest structure, is missing. Reactions weren't searched for and no barrier was calculated, so a member with no remark on a lower product may be only metastable too. Members can also differ in their cell, as each one's coverage shows, and unlike surfaces in their slab's thickness and in how fully they're ended."], "members": [{"member": "bare rutile TiO₂(110)", "note": "0.9 per nm²; Ga bonded to the surface's O at 2.13 Å; the search also met a lower product of a reaction, at -1.94 eV in r²SCAN+rVV10; that product may have a partly filled band, so its energy may depend more than usual on the coverage; its class is unchecked against measurements; its own record has a doubt", "r²SCAN+rVV10": -1.37, "rev-vdW-DF2": -1.03, "RPBE-D3": -1.17, "HSE06-D3": -1.5, "ωB97M-V": -1.37}, {"member": "chlorinated rutile TiO₂(110), with 2.6 terminal Cl and 2.6 bridging Cl per nm²", "note": "0.9 per nm²; C bonded to the surface's Ti at 2.59 Å; the search also met a lower product of a reaction, at -1.67 eV in r²SCAN+rVV10; its class is unchecked against measurements", "r²SCAN+rVV10": -1.28, "rev-vdW-DF2": -1.07, "RPBE-D3": -1.08, "HSE06-D3": -1.42, "ωB97M-V": -1.25}], "agreement": {"margin": 0.05, "all methods": {"on_each_member's_sign": {"agree": 2, "disagree": 0}, "on_each_pair's_order": {"agree": 0, "disagree": 0, "too_close_to_tell": 1}}, "rev-vdW-DF2 against r²SCAN+rVV10": {"on_each_member's_sign": {"agree": 2, "disagree": 0}, "on_each_pair's_order": {"agree": 0, "disagree": 0, "too_close_to_tell": 1}, "mean_difference": 0.275, "mean_absolute_difference_as_percent_of_the_mean_size": 20.8, "mean_absolute_difference_in_changes_between_members_as_percent_of_their_mean_size": 144.4}, "RPBE-D3 against r²SCAN+rVV10": {"on_each_member's_sign": {"agree": 2, "disagree": 0}, "on_each_pair's_order": {"agree": 1, "disagree": 0}, "mean_difference": 0.2, "mean_absolute_difference_as_percent_of_the_mean_size": 15.1, "mean_absolute_difference_in_changes_between_members_as_percent_of_their_mean_size": 0.0}, "HSE06-D3 against r²SCAN+rVV10": {"on_each_member's_sign": {"agree": 2, "disagree": 0}, "on_each_pair's_order": {"agree": 1, "disagree": 0}, "mean_difference": -0.135, "mean_absolute_difference_as_percent_of_the_mean_size": 10.2, "mean_absolute_difference_in_changes_between_members_as_percent_of_their_mean_size": 11.1}, "ωB97M-V against r²SCAN+rVV10": {"on_each_member's_sign": {"agree": 2, "disagree": 0}, "on_each_pair's_order": {"agree": 1, "disagree": 0}, "mean_difference": 0.015, "mean_absolute_difference_as_percent_of_the_mean_size": 1.1, "mean_absolute_difference_in_changes_between_members_as_percent_of_their_mean_size": 33.3}}}]}